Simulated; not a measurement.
{"formula": "BaAl2SiS6", "space_group": "P1", "property": "surface energy and band edges", "of": {"face": "(0 1 -2)", "terminations": ["BaS2 (out of BaS3), with AlSi at 2.09 Å beneath it as cut", "S (out of BaS3), with 3 S at 0.15 Å beneath it as cut"]}, "method": {"name": "r²SCAN on a slab", "program": "dft"}, "notes": ["The cut shares one plane's atoms unevenly between the two sides, and a face that ends in a whole plane can have very different values.", "The slab's two sides differ, so its energy and stress are their means, and any pair of numbers is in the order of the terminations.", "The slab is bare and stoichiometric. A learned potential (PET-OMat) chose its cut.", "The remaining notes are on the crystal's structure and ground state.", "The gap in r²SCAN is typically 20 to 30% too narrow, by our tests."], "caution": "Some of these results are doubtful; see the notes after them.", "structure": {"cell": {"a": 6.157, "b": 6.241, "c": 6.398, "alpha": 99.28, "beta": 103.82, "gamma": 98.17}, "sites": [["Ba", "1a", 0, 0, 0], ["Al", "1a", 0.5247, 0.3865, 0.8238], ["Al", "1a", 0.7869, 0.5255, 0.4163], ["Si", "1a", 0.3699, 0.8133, 0.556], ["S", "1a", 0.1092, 0.5936, 0.2998], ["S", "1a", 0.2458, 0.1172, 0.5817], ["S", "1a", 0.4219, 0.7231, 0.8681], ["S", "1a", 0.5653, 0.2629, 0.1372], ["S", "1a", 0.6788, 0.858, 0.4637], ["S", "1a", 0.8582, 0.4332, 0.7454]], "relaxed_in": "r²SCAN", "starting_structure": "a guess, made by putting other elements into another crystal's structure, and relaxing or resizing it with learned potentials", "slab": {"atoms": 60, "thickness_A": 17.8, "surface_cell": {"a": 6.16, "b": 12.97, "gamma": 102.7}}}, "values": {"mean_surface_energy_J_per_m2": null, "ionisation_energy_eV": null, "electron_affinity_eV": null}, "ground_state": {"method": "r²SCAN", "program": "dft", "energy_above_hull_meV_per_atom": 0, "magnetic_order": "none"}, "notes_on_the_results": {"notes": ["Those differ slightly, which adds to the error of any difference between the runs, and can by itself fail a check.", "As cut, the slab has an electric field inside, from a polar cut or from charge that passes between its sides, and it wasn't relaxed. Another termination of this face needn't have one. Such a field tilts a slab's levels, and makes its energy depend on its thickness. So its figures are unreliable, and none is given as a value.", "The cut breaks 7.7 Ba–S (3.46 to 3.77 Å) and 3.9 Al–S (2.23 to 2.27 Å) bonds per nm², besides 2.6 Ba–S (4.08 Å) contacts, for the two new faces together."], "on_the_method": {"known_error": "None applies, since it gives no value."}}, "run_times": {"this_property": ["The learned potential PET-OMat, first guess at the structure, which DFT may not use (10 atoms): 10 s on 4 vCPUs (AMD EPYC).", "The learned potential PET-OMat, screening and relaxations of candidate slabs, 6 runs (at most 128 atoms): from 73 s (1 face) to 7.0 min (20 faces) on 16 vCPUs (AMD EPYC), summing to 16 min.", "r²SCAN single point, 14 runs: from 23 s (50 atoms, 12 k-points, cell with vacuum) to 2.2 min (60 atoms, 45 k-points, cell with vacuum) on 16 vCPUs, summing to 12 min.", "r²SCAN single point, 6 runs (10 atoms): from 9 s (4×4×4 k-mesh) to 12 s (84 k-points) on 4 vCPUs (AMD EPYC), summing to 61 s.", "r²SCAN single point, 2 runs (40 atoms, cell with vacuum): 82 s (16 k-points) and 3.6 min (81 k-points) on 16 vCPUs (AMD EPYC).", "r²SCAN single point with band energies, 2 runs (10 atoms, bands at 1 k-point): 6 s (3×3×3 k-mesh) and 7 s (36 k-points) on 4 vCPUs (AMD EPYC).", "HSE06 single point with band energies (10 atoms, 3×3×3 k-mesh, bands at 4 k-points): 13 s on 16 vCPUs (AMD EPYC).", "Together these used 9.0 vCPU-hours.", "These runs were for 6 cuts of its faces together."]}}